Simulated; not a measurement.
{"material": "P4/nmm SnO(001) on I4₁/a BaWO₄(001)", "family": "junctions of semiconductors and insulators", "design": {"substrate": "BaWO4", "film": "SnO", "fit": 1}, "method": "One abrupt interface between two stoichiometric slabs in vacuum, at 0 K, with the film strained to the substrate. Indices are on the axes of each space group's standard setting. Each crystal was relaxed beforehand in r²SCAN+rVV10 in VASP. The learned potential PET-MAD ranked its faces and endings, and with D3 chose the arrangement, and but for magnetic metals and some other magnets set the film's thinning and inner displacements and each slab's far face, which DFT holds as they are. r²SCAN+rVV10 in our DFT code (PAW, 480 eV, dipole correction) relaxed up to 6 Å on each side of the interface, and the same atoms of each slab alone, for up to three pairs of endings. The values are those of the pair with the highest work of separation less the cost of its two cuts, which is the potential's less what the bare slabs gain in DFT. Band edges are those of the unstrained bulk crystals in HSE06, plus any spin–orbit shift from r²SCAN in VASP, lined up by the atoms' potentials in each slab's middle, and followed to the interface along any field there.", "check_against_measurements": {"summary": "The valence offsets were compared with published measurements on 103 pairs, whatever face was measured, and the conduction offsets on 40, many of them derived from measured gaps. They were 0.91 and 0.93 eV off (root mean square). Half of the valence offsets were within 0.38 eV, but 19 missed by over 1 eV, and the worst by 3.9 eV. Sorted afterwards, those with a face that is said to be made neutral by a partly filled plane, or with a warning of a field, did no better than predicting no change, and those with a gap of over 6 eV were about 1.2 eV off. The work and the dipole are unchecked. About a fifth of the library was added after this comparison: most of its magnets, ordered alloys and semimetals, every crystal of over 24 atoms, and those with Pr, Nd or a noble gas.", "properties": {"valence offset": {"bar": "missed, with a mean error in a change of 0.92 eV, against a bar of 0.35 and 1.76 for predicting no change", "least_change_taken_as_resolved": "0.95 eV"}, "conduction offset": {"bar": "missed, with a mean error in a change of 0.70 eV, against a bar of 0.35 and 1.42 for predicting no change", "least_change_taken_as_resolved": "0.95 eV"}}}, "known_limit": "Our DFT code often warns that a k-mesh, which is shifted off Γ, lacks the crystal's symmetry. For 107 bulk crystals with that warning, the HSE06 gaps were within 0.1 eV of VASP's. Its effect on the slabs is untested.", "warnings": ["Nothing tests how far the two crystals would react in time, or whether this interface could be grown. Other faces, endings or oxygen contents can give very different values."], "caution": "Some of these results are doubtful; see the notes after them.", "substrate": {"formula": "BaWO4", "space_group": "I4_1/a", "lattice_lengths_A": [5.609, 5.609, 12.56], "face": "(001)", "cells_in_the_ending": 1, "outer_planes_before_relaxing": "O₂, BaW at 1.0 Å, O₂ at 2.0 Å", "on_the_relaxed_bare_face": "each element's outermost atom lies at a depth of 0.0 Å for O, 0.9 Å for Ba and 1.0 Å for W", "hse06_gap_eV": 6.22, "r2scan_rvv10_gap_without_spin_orbit_coupling_eV": 5.19, "spin_orbit_coupling_included": true, "bare_ionisation_energy_eV": 8.03, "bare_electron_affinity_eV": 1.81}, "film": {"formula": "SnO", "space_group": "P4/nmm", "lattice_lengths_A": [3.797, 3.797, 4.771], "face": "(001)", "cells_in_the_ending": 1, "outer_planes_before_relaxing": "Sn, O₂ at 1.2 Å, Sn at 2.3 Å", "on_the_relaxed_bare_face": "each element's outermost atom lies at a depth of 0.0 Å for Sn and 1.1 Å for O", "note": "The lattice lengths are the unstrained crystal's, and the bare levels the strained film's.", "hse06_gap_eV": 0.24, "r2scan_rvv10_gap_without_spin_orbit_coupling_eV": -0.01, "spin_orbit_coupling_included": true, "bare_ionisation_energy_eV": 4.25, "bare_electron_affinity_eV": 4.01}, "fit": "2 cells of SnO(001) on 1 of BaWO₄(001), with [1-10] along [100], in 31.5 Å² and 76 atoms; the film is strained by +4.5% and +4.5% in the plane and −1.3% along its normal", "values": {"valence_offset_eV": 3.9, "conduction_offset_eV": -2.08, "work_of_separation_J_per_m2": 0.41, "shortest_distance_across_A": 3.18, "interface_dipole_eV": 0.12, "alignment": "straddling (type I), with the lower conduction edge in SnO and the higher valence edge in SnO"}, "standard_errors": {}, "definitions": {"valence_offset_eV": "The film's valence edge less the substrate's.", "conduction_offset_eV": "The film's conduction edge less the substrate's.", "work_of_separation_J_per_m2": "The energy to part the interface into two relaxed slabs, with the film still strained.", "shortest_distance_across_A": "The shortest distance between an atom of the substrate and one of the film.", "interface_dipole_eV": "How far joining raises the film's levels against the substrate's, from where a common vacuum level puts them."}, "search": ["the learned potential PET-MAD, with D3's dispersion, relaxed 32 placings, and has a work of separation of 0.39 J/m² for this one", "BaWO₄ ends, before relaxing and in one cell of its face, in O₂, BaW at 1.0 Å, O₂ at 2.0 Å", "SnO ends, before relaxing and in one cell of its face, in Sn, O₂ at 1.2 Å, Sn at 2.3 Å"], "other_endings": [], "bonding": "shortest distance across 3.18 Å (Sn–O, the film's atom first); contacts within 1.17 times their covalent radii and 0.7 Å of both atoms' shortest: Sn–Ba 6.4 per nm² at 3.79 Å", "structure": {"cell_A": [[5.609, 0.0, 0.0], [0.0, 5.609, 0.0], [0.0, 0.0, 56.0]], "symbols": "O O Ba W O O O O Ba W O O O O Ba W O O O O Ba W O O O O Ba W O O O O Ba W O O Sn O O Sn Sn O O Sn Sn O O Sn Sn O O Sn Sn O O Sn Sn O O Sn Sn O O Sn Sn O O Sn Sn O O Sn Sn O O Sn", "substrate_atoms": 36, "positions_from_the_learned_potential_A": [[1.21, 3.6, 7.45], [4.38, 2.01, 7.45], [2.81, 5.61, 8.37], [5.61, 2.8, 8.46], [4.8, 4.11, 9.4], [0.81, 1.49, 9.39], [3.53, 1.51, 10.53], [2.08, 4.1, 10.53], [0.0, 0.0, 11.51], [2.81, 2.8, 11.52], [1.51, 2.09, 12.51], [4.1, 3.52, 12.51], [4.1, 0.72, 13.65], [1.51, 4.89, 13.65], [0.0, 2.8, 14.65], [2.8, 0.0, 14.65], [2.09, 1.3, 15.65], [3.52, 4.31, 15.65], [0.72, 4.31, 16.79], [4.89, 1.3, 16.79], [2.8, 2.8, 17.79], [0.0, 0.0, 17.79], [4.31, 4.89, 18.79], [1.3, 0.72, 18.79], [1.3, 3.52, 19.93], [4.31, 2.09, 19.93], [2.81, 0.0, 20.91], [0.0, 2.8, 20.93], [4.87, 4.09, 21.92], [0.74, 1.51, 21.92], [3.62, 1.52, 23.05], [1.99, 4.08, 23.04], [5.61, 5.6, 24.04], [2.8, 2.8, 24.0], [1.59, 1.99, 25.02], [3.99, 3.62, 25.03], [4.18, 4.19, 48.55], [2.77, 5.59, 47.45], [2.77, 2.78, 47.45], [1.37, 4.19, 46.35], [4.17, 4.18, 43.7], [2.76, 5.58, 42.6], [2.76, 2.77, 42.61], [1.36, 4.18, 41.51], [4.17, 4.18, 38.99], [2.76, 5.58, 37.89], [2.76, 2.77, 37.9], [1.36, 4.18, 36.8], [4.17, 4.18, 34.28], [2.76, 5.58, 33.18], [2.76, 2.77, 33.19], [1.36, 4.18, 32.09], [4.19, 4.19, 29.42], [2.78, 5.59, 28.37], [2.78, 2.79, 28.26], [1.38, 4.2, 27.24], [1.37, 1.38, 48.55], [5.58, 2.78, 47.45], [5.58, 5.59, 47.45], [4.18, 1.38, 46.35], [1.36, 1.37, 43.7], [5.57, 2.77, 42.6], [5.57, 5.58, 42.61], [4.17, 1.37, 41.51], [1.36, 1.37, 38.99], [5.57, 2.77, 37.89], [5.57, 5.58, 37.9], [4.17, 1.37, 36.8], [1.36, 1.37, 34.28], [5.57, 2.77, 33.18], [5.57, 5.58, 33.19], [4.17, 1.37, 32.09], [1.38, 1.39, 29.42], [5.58, 2.79, 28.3], [5.58, 5.6, 28.41], [4.18, 1.38, 27.24]], "relaxed_positions_A": [[1.21, 3.6, 7.45], [4.38, 2.01, 7.45], [2.81, 5.61, 8.37], [5.61, 2.8, 8.46], [4.8, 4.11, 9.4], [0.81, 1.49, 9.39], [3.53, 1.51, 10.53], [2.08, 4.1, 10.53], [0.0, 0.0, 11.51], [2.81, 2.8, 11.52], [1.51, 2.09, 12.51], [4.1, 3.52, 12.51], [4.1, 0.72, 13.65], [1.51, 4.89, 13.65], [0.0, 2.8, 14.65], [2.8, 0.0, 14.65], [2.09, 1.3, 15.65], [3.52, 4.31, 15.65], [0.72, 4.31, 16.79], [4.89, 1.3, 16.79], [2.8, 2.8, 17.79], [0.0, 0.0, 17.79], [4.31, 4.89, 18.79], [1.3, 0.72, 18.79], [1.3, 3.52, 19.93], [4.31, 2.09, 19.93], [2.8, -0.0, 20.92], [-0.0, 2.8, 20.93], [4.87, 4.1, 21.92], [0.73, 1.51, 21.92], [3.62, 1.53, 23.02], [1.98, 4.07, 23.02], [5.6, 5.61, 24.05], [2.8, 2.8, 23.99], [1.6, 1.98, 25.01], [3.99, 3.63, 25.01], [4.2, 4.21, 48.35], [2.79, 5.61, 47.25], [2.79, 2.8, 47.25], [1.39, 4.21, 46.15], [4.18, 4.19, 43.5], [2.78, 5.59, 42.4], [2.78, 2.79, 42.4], [1.38, 4.19, 41.3], [4.18, 4.19, 38.79], [2.78, 5.59, 37.69], [2.78, 2.79, 37.69], [1.38, 4.19, 36.59], [4.18, 4.19, 34.08], [2.78, 5.59, 32.98], [2.78, 2.79, 32.98], [1.38, 4.19, 31.88], [4.19, 4.19, 29.45], [2.78, 5.6, 28.4], [2.78, 2.79, 28.28], [1.38, 4.2, 27.28], [1.39, 1.4, 48.35], [5.6, 2.8, 47.25], [5.6, 5.61, 47.25], [4.2, 1.4, 46.15], [1.38, 1.39, 43.5], [5.59, 2.79, 42.4], [5.59, 5.6, 42.4], [4.19, 1.39, 41.3], [1.38, 1.39, 38.79], [5.59, 2.79, 37.69], [5.59, 5.6, 37.69], [4.19, 1.39, 36.59], [1.38, 1.39, 34.08], [5.59, 2.79, 32.98], [5.59, 5.6, 32.98], [4.19, 1.39, 31.88], [1.38, 1.39, 29.45], [5.59, 2.79, 28.33], [5.59, 5.6, 28.45], [4.18, 1.38, 27.28]], "largest_force_eV_per_A": 0.065}, "notes_on_the_results": {"warnings": ["r²SCAN all but closes SnO's gap, so its edges are less sure."]}, "run_times": ["structure search with the learned potential PET-MAD and D3 (76 atoms): 192 s on 16 vCPUs (Intel Xeon).", "r²SCAN+rVV10 potentials and edges of a bulk crystal in our DFT code, 2 runs (4 to 12 atoms): 6 to 7 s each on 16 vCPUs (AMD EPYC, Intel Xeon).", "HSE06 band edges of a bulk crystal in our DFT code, 2 runs (4 to 12 atoms): 8 to 25 s each on 16 vCPUs (AMD EPYC, Intel Xeon).", "r²SCAN+rVV10 relaxation of a slab in our DFT code, 3 runs (36 to 76 atoms): 57 to 199 s each on 16 vCPUs (AMD EPYC).", "r²SCAN+rVV10 single point of a slab in our DFT code, 3 runs (36 to 76 atoms): 16 to 72 s each on 16 vCPUs (AMD EPYC)."]}